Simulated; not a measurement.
{"formula": "Ba3Pt2InO9", "space_group": "P6_3/mmc", "property": "plasma frequency and Fermi velocity", "method": {"name": "r²SCAN", "program": "The DFT code and BoltzTraP2 26.3.1", "known_error": "In our tests on 28 metals, its plasma frequencies missed the measured ones by 13% in the median and were mostly too high, most of all in the magnets Fe and FeSn, at 1.7 and 2.6 times the measured."}, "notes": ["BoltzTraP2 interpolated the bands from 672 irreducible k-points. The sums over the Fermi surface are at 300 K, without spin–orbit coupling. The plasma frequency is Drude's, unscreened. All electrons are taken to have one mean free path λ, which isn't calculated. Correlations that make electrons heavier are left out.", "These are the figures of the magnetic order that is given, and can change much with that order.", "The remaining notes are on the crystal's structure and ground state.", "Without a U, r²SCAN can turn an insulating oxide or halide with moments into a metal.", "r²SCAN can give a metal moments that are too large, or that the real one lacks, and can choose the wrong order."], "caution": "The crystal's structure or ground state is in some doubt; see the notes after the results.", "structure": {"cell": {"a": 5.834, "c": 14.732}, "sites": [["Ba", "2b", 0, 0, 0.25], ["Ba", "4f", "1/3", "2/3", 0.0855], ["Pt", "4f", "1/3", "2/3", 0.6577], ["In", "2a", 0, 0, 0], ["O", "6h", 0.5176, 0.0352, 0.25], ["O", "12k", 0.1707, 0.3414, 0.5828]], "relaxed_in": "r²SCAN", "starting_structure": "a guess, made by putting other elements into another crystal's structure, and relaxing or resizing it with learned potentials"}, "values": {"plasma_frequency_eV": 0.86, "rms_fermi_velocity_1e5_m_per_s": 0.85, "resistivity_times_mean_free_path_1e-16_ohm_m2": 62.4, "lowest_plasma_frequency_eV": 0.64, "highest_plasma_frequency_eV": 1.17, "resistivity_times_mean_free_path_along_best_axis_1e-16_ohm_m2": 37.8, "resistivity_times_mean_free_path_along_worst_axis_1e-16_ohm_m2": 92.5, "spin_polarisation_of_current_percent": -56}, "ground_state": {"method": "r²SCAN", "program": "dft", "energy_above_hull_meV_per_atom": 2, "magnetic_order": "ferromagnetic", "kind_of_order_is_decided_in_this_method": false}, "notes_on_the_results": {"notes": ["The plasma frequency is 0.64 eV in the ab plane and 1.17 along c, with a root mean square of 0.86.", "The resistivity times λ is 92.5 × 10⁻¹⁶ Ω m² in the ab plane and 37.8 along c, with a harmonic mean of 62.4.", "The mean plasma frequency is 0.40 eV for the majority spin and 0.76 eV for the minority spin, which add in squares. In these sums the two spins have 0.13 and 0.43 states per eV and atom, with root-mean-square velocities of 0.82 and 0.86 × 10⁵ m/s. With one relaxation time, the current's spin polarisation is 56%, in favour of the minority spin.", "The remaining notes are on the crystal's structure and ground state.", "The magnetic order is undecided, since the lowest states are too close to rank with confidence.", "The ground state's Fermi level lies about 0.3 eV below a gap of about 1.5 eV, with 2 holes between them for every 30 atoms."]}, "run_times": {"this_property": ["r²SCAN single point with band energies, 10 runs (30 atoms, 324 k-points, spin-polarised): from 46 s (bands at 30 k-points) to 2.8 min (bands at 320 k-points) on 16 vCPUs (AMD EPYC), summing to 18 min.", "BoltzTraP2, band interpolation and Boltzmann transport, 5 runs (30 atoms, 14 bands): from 2 s (30 irreducible k-points) to 11 s (672 irreducible k-points) on 4 vCPUs (AMD EPYC), summing to 24 s.", "Together these used 4.9 vCPU-hours."]}}